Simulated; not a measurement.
{"formula": "Eu(NH3)2(BH4)2", "space_group": "Pbcn", "property": "orbital make-up of the electronic states", "method": {"name": "r²SCAN+rVV10, with Löwdin's projections of the states", "program": "our DFT code", "known_error": "In our tests on 61 crystals, our DFT code and VASP agreed within 0.05 eV on a centre and 1 point on a share nine times in ten, but another choice of orbitals often changes a share by 10 to 60% of itself, and typically moves a centre by 0.1 eV, or by 0.3 for an early metal's d and 0.7 for a metal's p."}, "notes": ["Our DFT code projects the states on free atoms' orbitals, made orthogonal by Löwdin's method, and our own script averages over energy, so counts and shares are approximate.", "A shell's centre is the mean energy of the middle 80% of its filled states, over all its element's atoms, and its marks are the means around their 10% and 90% points. Its count includes its share of the bonds, so a formally empty shell has one too.", "Energies are from the valence-band top, and states are counted down to −12 eV. A shell may have gaps between its marks, so its centre is a mean and needn't be a level. Weight in a distant band can pull a mark far out, and the centre too.", "The shares of the highest filled and the lowest empty state are means over any states that are degenerate with them. Those within 0.3 eV can differ, since a flatter band nearby can outweigh that state.", "The d shell of Eu is wide enough to take in part of the neighbours' states, so its weight in the filled states can be too high.", "These states are calculated without spin–orbit coupling, which would split Eu 4f.", "The remaining notes are on the crystal's structure and ground state.", "r²SCAN can make the volume of a compound of divalent Eu 5% too small.", "r²SCAN puts europium's filled 4f states too high, so the real gap may be much wider than r²SCAN's.", "r²SCAN+rVV10 can choose the wrong magnetic order, or give one to a crystal that really has none."], "caution": "Some of these results are doubtful; see the notes after them.", "structure": {"cell": {"a": 6.536, "b": 8.233, "c": 12.366}, "sites": [["N", "8d", 0.2555, 0.2432, 0.0823], ["H", "8d", 0.0941, 0.45, 0.3913], ["H", "8d", 0.1114, 0.0199, 0.394], ["H", "8d", 0.1052, 0.2955, 0.609], ["H", "8d", 0.1715, 0.3314, 0.8368], ["H", "8d", 0.2207, 0.1707, 0.0183], ["H", "8d", 0.2207, 0.1452, 0.5496], ["H", "8d", 0.2432, 0.0249, 0.7522], ["Eu", "4c", 0, 0.2409, 0.25], ["B", "8d", 0.2262, 0.4734, 0.8442]], "relaxed_in": "r²SCAN+rVV10", "starting_structure": "a guess, made by putting other elements into another crystal's structure, and relaxing or resizing it with learned potentials"}, "values": {"filled_shells": {"N 2p": {"electrons_per_atom": 4.3, "centre_eV": -8.12, "lower_mark_eV": -9.9, "upper_mark_eV": -4.9}, "H 1s": {"electrons_per_atom": 0.7, "centre_eV": -7.75, "lower_mark_eV": -11.2, "upper_mark_eV": -5.4}, "Eu 5d": {"electrons_per_atom": 1.0, "centre_eV": -6.8, "lower_mark_eV": -11.2, "upper_mark_eV": -5.3}, "Eu 4f": {"electrons_per_atom": 7.0, "centre_eV": -0.14, "lower_mark_eV": -0.2, "upper_mark_eV": -0.1}, "B 2p": {"electrons_per_atom": 2.7, "centre_eV": -5.86, "lower_mark_eV": -6.5, "upper_mark_eV": -5.3}}, "shares_within_0.3_eV_of_the_valence_band_top_percent": {"Eu 4f": 99}, "shares_within_0.3_eV_of_the_conduction_band_bottom_percent": {"H 1s": 28, "Eu 5d": 23, "B 2p": 7, "N 2p": 1, "Eu 4f": 1, "the rest": 40}, "shares_of_the_highest_filled_state_percent": {"Eu 4f": 97, "N 2p": 1, "B 2p": 1, "the rest": 1}, "shares_of_the_lowest_empty_state_percent": {"H 1s": 28, "Eu 5d": 22, "B 2p": 7, "N 2p": 1, "the rest": 42}, "other_spins_edge_below_the_valence_band_top_eV": 4.7, "other_spins_edge_above_the_conduction_band_bottom_eV": 0.11, "top_and_bottom_have_opposite_spins": false}, "ground_state": {"method": "r²SCAN+rVV10", "program": "our DFT code", "energy_above_hull_meV_per_atom": 0, "magnetic_order": "ferromagnetic", "kind_of_order_is_decided_in_this_method": false}, "notes_on_the_results": {"notes": ["What a shell has below the lowest energy that is counted, as in the 2s bands of N, O and F, is left out, so its count can be short. That limit may run through a band here, so the marks and centres of H 1s may depend on it.", "The rest of the states lies in shells that aren't named, such as most elements' outer s, or in no orbital, as between the atoms. At the conduction-band bottom it is so large that the named shells are a poor description. Most metals' empty p shells aren't projected on, so their neighbours' counts and shares take in part of that weight.", "The remaining notes are on the crystal's structure and ground state.", "The magnetic order is undecided, since the lowest states are too close to rank with confidence."]}, "run_times": {"this_property": ["Our DFT code, r²SCAN+rVV10 single point with density of states (76 atoms, 36 k-points, 315-point k-mesh for the density of states, spin-polarised): 4.8 min on 16 vCPUs (Intel Xeon)."]}}